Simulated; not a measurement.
{"material": "P2₁/c LaVO₄(010) on P-4m2 AlInP₂(112) [zincblende (110)]", "family": "junctions of semiconductors and insulators", "design": {"substrate": "AlInP2", "film": "LaVO4", "fit": 1}, "method": "One abrupt interface between two stoichiometric slabs in vacuum, at 0 K, with the film strained to the substrate. Indices are on the axes of each space group's standard setting. Each crystal was relaxed beforehand in r²SCAN+rVV10 in VASP. The learned potential PET-MAD ranked its faces and endings, and with D3 chose the arrangement, and but for magnetic metals and some other magnets set the film's thinning and inner displacements and each slab's far face, which DFT holds as they are. r²SCAN+rVV10 in our DFT code (PAW, 480 eV, dipole correction) relaxed up to 6 Å on each side of the interface, and the same atoms of each slab alone, for up to three pairs of endings. The values are those of the pair with the highest work of separation less the cost of its two cuts, which is the potential's less what the bare slabs gain in DFT. Band edges are those of the unstrained bulk crystals in HSE06, plus any spin–orbit shift from r²SCAN in VASP, lined up by the atoms' potentials in each slab's middle, and followed to the interface along any field there.", "check_against_measurements": {"summary": "The valence offsets were compared with published measurements on 103 pairs, whatever face was measured, and the conduction offsets on 40, many of them derived from measured gaps. They were 0.91 and 0.93 eV off (root mean square). Half of the valence offsets were within 0.38 eV, but 19 missed by over 1 eV, and the worst by 3.9 eV. Sorted afterwards, those with a face that is said to be made neutral by a partly filled plane, or with a warning of a field, did no better than predicting no change, and those with a gap of over 6 eV were about 1.2 eV off. The work and the dipole are unchecked. About a fifth of the library was added after this comparison: most of its magnets, ordered alloys and semimetals, every crystal of over 24 atoms, and those with Pr, Nd or a noble gas.", "properties": {"valence offset": {"bar": "missed, with a mean error in a change of 0.92 eV, against a bar of 0.35 and 1.76 for predicting no change", "least_change_taken_as_resolved": "0.95 eV"}, "conduction offset": {"bar": "missed, with a mean error in a change of 0.70 eV, against a bar of 0.35 and 1.42 for predicting no change", "least_change_taken_as_resolved": "0.95 eV"}}}, "warnings": ["AlInP₂ is a small ordered cell, which stands for a crystal whose mixed atoms are usually disordered. Its gap and band edges may differ from a random one's by a few tenths of an eV.", "Nothing tests how far the two crystals would react in time, or whether this interface could be grown. Other faces, endings or oxygen contents can give very different values."], "caution": "Some of these results are doubtful; see the notes after them.", "substrate": {"formula": "AlInP2", "space_group": "P-4m2", "lattice_lengths_A": [4.0, 4.0, 5.688], "face": "(112)", "cells_in_the_ending": 1, "outer_planes_before_relaxing": "AlInP₂, AlInP₂ at 2.1 Å", "on_the_relaxed_bare_face": "each element's outermost atom lies at a depth of 0.0 Å for P, 0.7 Å for In and 0.7 Å for Al", "hse06_gap_eV": 2.19, "r2scan_rvv10_gap_without_spin_orbit_coupling_eV": 1.84, "spin_orbit_coupling_included": true, "bare_ionisation_energy_eV": 5.84, "bare_electron_affinity_eV": 3.65}, "film": {"formula": "LaVO4", "space_group": "P2_1/c", "lattice_lengths_A": [6.707, 7.258, 8.361], "face": "(010)", "cells_in_the_ending": 1, "outer_planes_before_relaxing": "O, O at 0.8 Å, LaVO at 1.2 Å, O at 1.6 Å (the cut goes through a plane of O₂, and leaves it partly filled, with O)", "on_the_relaxed_bare_face": "each element's outermost atom lies at a depth of 0.0 Å for O, 1.0 Å for V and 1.2 Å for La", "note": "The lattice lengths are the unstrained crystal's, and the bare levels the strained film's.", "hse06_gap_eV": 5.12, "r2scan_rvv10_gap_without_spin_orbit_coupling_eV": 3.9, "spin_orbit_coupling_included": true, "bare_ionisation_energy_eV": 8.39, "bare_electron_affinity_eV": 3.27}, "fit": "2 cells of LaVO₄(010) on 2 of AlInP₂(112), with [001] along [11-1], in 90.7 Å² and 192 atoms; the film is strained by +4.6% and −4.6% in the plane and +0.5% along its normal", "values": {"valence_offset_eV": -3.48, "conduction_offset_eV": -0.55, "work_of_separation_J_per_m2": 1.04, "shortest_distance_across_A": 1.83, "interface_dipole_eV": -0.93, "alignment": "staggered (type II), with the lower conduction edge in LaVO₄ and the higher valence edge in AlInP₂"}, "standard_errors": {}, "definitions": {"valence_offset_eV": "The film's valence edge less the substrate's.", "conduction_offset_eV": "The film's conduction edge less the substrate's.", "work_of_separation_J_per_m2": "The energy to part the interface into two relaxed slabs, with the film still strained.", "shortest_distance_across_A": "The shortest distance between an atom of the substrate and one of the film.", "interface_dipole_eV": "How far joining raises the film's levels against the substrate's, from where a common vacuum level puts them."}, "search": ["the learned potential PET-MAD, with D3's dispersion, relaxed 32 placings, and has a work of separation of 1.08 J/m² for this one", "AlInP₂ ends, before relaxing and in one cell of its face, in AlInP₂, AlInP₂ at 2.1 Å", "LaVO₄ ends, before relaxing and in one cell of its face, in O, O at 0.8 Å, LaVO at 1.2 Å, O at 1.6 Å (the cut goes through a plane of O₂, and leaves it partly filled, with O)", "AlInP₂'s indices are on its ordered cell's axes, and its (112) is the (110) face of its parent zincblende"], "other_endings": [], "bonding": "shortest distance across 1.83 Å (O–Al, the film's atom first); contacts within 1.17 times their covalent radii and 0.7 Å of both atoms' shortest: O–Al 2.2 per nm² at 1.83–1.84 Å, O–In 2.2 per nm² at 2.26–2.28 Å, La–P 4.4 per nm² at 3.10–3.38 Å", "structure": {"cell_A": [[0.0, 8.022, 0.0], [-11.313, 0.0, 0.0], [0.0, 0.0, 50.4]], "symbols": "P In Al P P In Al P P In Al P P In Al P P In Al P P In Al P P In Al P P In Al P P In Al P P In Al P P In Al P P In Al P P In Al P P In Al P P In Al P P In Al P P In Al P P In Al P O O O La V O O V La O O O O O O La V O O V La O O O O O O La V O O V La O O O O O O La V O O V La O O O O O O La V O O V La O O O O O O La V O O V La O O O O O O La V O O V La O O O O O O La V O O V La O O O O O O La V O O V La O O O O O O La V O O V La O O O", "substrate_atoms": 72, "positions_from_the_learned_potential_A": [[-1.48, 5.84, 7.38], [-6.05, 7.99, 8.06], [-0.42, 3.91, 8.11], [-1.68, 2.04, 7.54], [-4.26, 3.85, 9.58], [-2.83, 5.94, 9.56], [-2.84, 1.95, 9.6], [-4.23, 0.02, 9.77], [-1.43, 1.86, 11.56], [-5.68, 3.96, 11.7], [-5.67, 7.96, 11.69], [-1.46, 6.05, 11.73], [-4.24, 7.88, 13.58], [-2.83, 1.95, 13.67], [-2.83, 5.96, 13.67], [-4.24, 4.05, 13.76], [-1.41, 5.88, 15.59], [-5.66, 7.98, 15.68], [-5.66, 3.97, 15.68], [-1.41, 2.05, 15.77], [-4.24, 3.89, 17.59], [-2.83, 5.98, 17.68], [-2.83, 1.97, 17.68], [-4.24, 0.06, 17.77], [-1.42, 1.89, 19.56], [-5.69, 3.98, 19.68], [-5.66, 7.98, 19.67], [-1.41, 6.08, 19.8], [-4.18, 7.87, 21.53], [-2.89, 2.01, 21.61], [-2.79, 5.93, 21.78], [-4.29, 4.1, 21.76], [-1.54, 5.8, 23.82], [-5.78, 0.01, 23.43], [-5.77, 4.13, 23.63], [-1.53, 2.09, 23.67], [-7.13, 5.84, 7.38], [-0.39, 7.99, 8.06], [-6.08, 3.91, 8.11], [-7.33, 2.04, 7.54], [-9.92, 3.85, 9.58], [-8.49, 5.94, 9.56], [-8.5, 1.95, 9.6], [-9.89, 0.02, 9.77], [-7.09, 1.86, 11.56], [-0.03, 3.96, 11.7], [-0.02, 7.96, 11.69], [-7.11, 6.05, 11.73], [-9.9, 7.88, 13.58], [-8.48, 1.95, 13.67], [-8.48, 5.96, 13.67], [-9.9, 4.05, 13.76], [-7.07, 5.88, 15.59], [-0.0, 7.98, 15.68], [-0.0, 3.97, 15.68], [-7.07, 2.05, 15.77], [-9.9, 3.89, 17.59], [-8.48, 5.98, 17.68], [-8.48, 1.97, 17.68], [-9.9, 0.06, 17.77], [-7.09, 1.87, 19.63], [-11.3, 3.98, 19.7], [-0.0, 8.0, 19.68], [-7.09, 6.09, 19.76], [-9.89, 7.95, 21.58], [-8.41, 2.01, 21.84], [-8.49, 6.03, 21.7], [-9.85, 4.09, 21.77], [-7.27, 6.0, 23.67], [-0.26, 7.94, 23.45], [-0.06, 3.92, 23.56], [-7.05, 2.14, 23.99], [-9.57, 4.67, 43.02], [-5.22, 3.2, 42.68], [-9.32, 1.67, 41.86], [-7.7, 3.52, 42.01], [-4.95, 1.65, 42.09], [-6.62, 1.21, 41.87], [-0.98, 1.57, 41.4], [-10.66, 1.8, 40.81], [-8.01, 7.68, 40.69], [-9.69, 5.9, 40.62], [-10.77, 3.39, 40.28], [-7.8, 3.57, 39.58], [-10.11, 0.79, 39.54], [-7.06, 0.96, 38.89], [-8.3, 6.64, 38.41], [-9.92, 4.71, 38.46], [-7.15, 2.55, 38.35], [-5.52, 2.79, 37.9], [-11.19, 2.84, 37.54], [-1.5, 2.53, 37.13], [-9.91, 0.69, 37.06], [-8.29, 2.59, 37.06], [-1.4, 0.91, 36.67], [-10.0, 4.86, 35.94], [-7.86, 7.52, 35.91], [-5.15, 3.45, 35.17], [-9.57, 1.76, 34.78], [-7.95, 3.67, 34.79], [-5.04, 1.83, 34.72], [-6.68, 1.52, 34.31], [-1.02, 1.52, 33.89], [-10.7, 1.83, 33.48], [-7.95, 7.68, 33.41], [-9.57, 5.77, 33.41], [-10.8, 3.45, 33.02], [-7.85, 3.51, 32.29], [-10.0, 0.85, 32.26], [-7.06, 0.91, 31.53], [-8.29, 6.6, 31.14], [-9.91, 4.7, 31.14], [-7.16, 2.53, 31.07], [-5.51, 2.82, 30.67], [-11.19, 2.84, 30.21], [-1.52, 2.55, 29.83], [-9.95, 0.72, 29.78], [-8.28, 2.6, 29.74], [-1.37, 0.92, 29.37], [-9.94, 4.8, 28.7], [-7.94, 7.58, 28.68], [-5.13, 3.44, 27.89], [-9.38, 1.91, 27.19], [-7.79, 3.75, 27.48], [-4.92, 1.79, 27.48], [-6.52, 1.41, 27.02], [-0.84, 1.8, 26.77], [-10.64, 1.92, 26.0], [-8.08, 7.77, 26.23], [-9.29, 5.66, 26.36], [-10.6, 3.42, 25.14], [-10.21, 0.49, 25.12], [-3.91, 0.66, 43.02], [-10.88, 7.21, 42.68], [-3.66, 5.68, 41.86], [-2.05, 7.53, 42.01], [-10.6, 5.66, 42.09], [-0.97, 5.22, 41.87], [-6.63, 5.58, 41.4], [-5.0, 5.81, 40.81], [-2.36, 3.67, 40.69], [-4.04, 1.89, 40.62], [-5.12, 7.4, 40.28], [-2.14, 7.58, 39.58], [-4.45, 4.8, 39.54], [-1.4, 4.97, 38.89], [-2.65, 2.63, 38.41], [-4.26, 0.7, 38.46], [-1.49, 6.56, 38.35], [-11.18, 6.8, 37.9], [-5.53, 6.85, 37.54], [-7.16, 6.54, 37.13], [-4.26, 4.7, 37.06], [-2.64, 6.61, 37.06], [-7.06, 4.92, 36.67], [-4.34, 0.85, 35.94], [-2.21, 3.51, 35.91], [-10.8, 7.46, 35.17], [-3.91, 5.78, 34.78], [-2.29, 7.68, 34.79], [-10.7, 5.84, 34.72], [-1.02, 5.53, 34.31], [-6.67, 5.53, 33.89], [-5.04, 5.84, 33.48], [-2.29, 3.67, 33.41], [-3.91, 1.76, 33.41], [-5.15, 7.46, 33.02], [-2.2, 7.52, 32.29], [-4.35, 4.86, 32.26], [-1.4, 4.92, 31.53], [-2.63, 2.59, 31.14], [-4.25, 0.69, 31.14], [-1.5, 6.54, 31.07], [-11.17, 6.83, 30.67], [-5.53, 6.85, 30.2], [-7.18, 6.57, 29.83], [-4.29, 4.72, 29.78], [-2.62, 6.61, 29.74], [-7.04, 4.94, 29.39], [-4.24, 0.78, 28.69], [-2.28, 3.55, 28.66], [-10.72, 7.46, 27.87], [-3.7, 5.78, 27.26], [-2.18, 7.76, 27.49], [-10.57, 5.8, 27.48], [-0.87, 5.47, 26.99], [-6.51, 5.87, 26.82], [-4.98, 5.89, 26.09], [-2.38, 3.75, 26.19], [-3.65, 1.68, 26.35], [-4.77, 7.36, 25.32], [-4.69, 4.47, 25.06]], "relaxed_positions_A": [[-1.48, 5.84, 7.38], [-6.05, 7.99, 8.06], [-0.42, 3.91, 8.11], [-1.68, 2.04, 7.54], [-4.26, 3.85, 9.58], [-2.83, 5.94, 9.56], [-2.84, 1.95, 9.6], [-4.23, 0.02, 9.77], [-1.43, 1.86, 11.56], [-5.68, 3.96, 11.7], [-5.67, 7.96, 11.69], [-1.46, 6.05, 11.73], [-4.24, 7.88, 13.58], [-2.83, 1.95, 13.67], [-2.83, 5.96, 13.67], [-4.24, 4.05, 13.76], [-1.41, 5.88, 15.59], [-5.66, 7.98, 15.68], [-5.66, 3.97, 15.68], [-1.41, 2.05, 15.77], [-4.24, 3.89, 17.59], [-2.83, 5.98, 17.68], [-2.83, 1.97, 17.68], [-4.24, 0.06, 17.77], [-1.42, 1.89, 19.57], [-5.7, 3.98, 19.66], [-5.66, 7.98, 19.67], [-1.41, 6.07, 19.8], [-4.18, 7.86, 21.54], [-2.9, 2.02, 21.62], [-2.77, 5.92, 21.78], [-4.3, 4.1, 21.76], [-1.54, 5.77, 23.84], [-5.78, 0.01, 23.42], [-5.75, 4.13, 23.64], [-1.55, 2.08, 23.7], [-7.13, 5.84, 7.38], [-0.39, 7.99, 8.06], [-6.08, 3.91, 8.11], [-7.33, 2.04, 7.54], [-9.92, 3.85, 9.58], [-8.49, 5.94, 9.56], [-8.5, 1.95, 9.6], [-9.89, 0.02, 9.77], [-7.09, 1.86, 11.56], [-0.03, 3.96, 11.7], [-0.02, 7.96, 11.69], [-7.11, 6.05, 11.73], [-9.9, 7.88, 13.58], [-8.48, 1.95, 13.67], [-8.48, 5.96, 13.67], [-9.9, 4.05, 13.76], [-7.07, 5.88, 15.59], [0.0, 7.98, 15.68], [0.0, 3.97, 15.68], [-7.07, 2.05, 15.77], [-9.9, 3.89, 17.59], [-8.48, 5.98, 17.68], [-8.48, 1.97, 17.68], [-9.9, 0.06, 17.77], [-7.09, 1.87, 19.64], [-11.3, 3.97, 19.7], [-0.0, 8.0, 19.68], [-7.09, 6.09, 19.78], [-9.9, 7.94, 21.6], [-8.41, 2.0, 21.84], [-8.5, 6.02, 21.71], [-9.85, 4.08, 21.78], [-7.28, 5.98, 23.7], [-0.27, 7.93, 23.47], [-0.04, 3.89, 23.57], [-7.05, 2.13, 24.01], [-9.56, 4.69, 43.03], [-5.21, 3.21, 42.69], [-9.31, 1.68, 41.87], [-7.7, 3.53, 42.02], [-4.94, 1.66, 42.1], [-6.62, 1.22, 41.88], [-0.97, 1.58, 41.41], [-10.65, 1.82, 40.82], [-8.01, 7.69, 40.7], [-9.69, 5.91, 40.63], [-10.77, 3.41, 40.29], [-7.79, 3.58, 39.59], [-10.1, 0.8, 39.55], [-7.05, 0.98, 38.9], [-8.3, 6.66, 38.43], [-9.91, 4.73, 38.48], [-7.14, 2.56, 38.37], [-5.52, 2.8, 37.92], [-11.18, 2.85, 37.55], [-1.5, 2.54, 37.14], [-9.91, 0.7, 37.07], [-8.29, 2.61, 37.07], [-1.39, 0.93, 36.68], [-9.99, 4.88, 35.95], [-7.86, 7.53, 35.92], [-5.14, 3.46, 35.19], [-9.56, 1.78, 34.8], [-7.94, 3.68, 34.8], [-5.04, 1.84, 34.73], [-6.67, 1.53, 34.32], [-1.01, 1.54, 33.91], [-10.69, 1.84, 33.49], [-7.94, 7.69, 33.42], [-9.56, 5.79, 33.43], [-10.8, 3.46, 33.03], [-7.85, 3.52, 32.3], [-9.99, 0.86, 32.27], [-7.05, 0.93, 31.54], [-8.28, 6.61, 31.15], [-9.9, 4.71, 31.15], [-7.15, 2.54, 31.08], [-5.51, 2.83, 30.68], [-11.18, 2.84, 30.24], [-1.51, 2.56, 29.85], [-9.94, 0.73, 29.76], [-8.28, 2.61, 29.77], [-1.38, 0.93, 29.39], [-9.93, 4.83, 28.72], [-7.94, 7.57, 28.68], [-5.12, 3.45, 27.89], [-9.41, 1.92, 27.25], [-7.81, 3.76, 27.49], [-4.93, 1.8, 27.49], [-6.54, 1.42, 27.05], [-0.85, 1.79, 26.78], [-10.64, 1.91, 26.04], [-8.05, 7.77, 26.19], [-9.33, 5.67, 26.35], [-10.59, 3.41, 25.18], [-10.2, 0.51, 25.15], [-3.9, 0.67, 43.03], [-10.87, 7.22, 42.69], [-3.65, 5.69, 41.87], [-2.04, 7.54, 42.02], [-10.6, 5.67, 42.1], [-0.96, 5.23, 41.88], [-6.62, 5.59, 41.41], [-4.99, 5.83, 40.82], [-2.35, 3.68, 40.7], [-4.03, 1.9, 40.63], [-5.11, 7.42, 40.29], [-2.14, 7.59, 39.59], [-4.45, 4.81, 39.55], [-1.4, 4.99, 38.9], [-2.64, 2.64, 38.43], [-4.26, 0.72, 38.48], [-1.48, 6.58, 38.37], [-11.17, 6.82, 37.92], [-5.52, 6.86, 37.55], [-7.15, 6.56, 37.14], [-4.25, 4.72, 37.07], [-2.63, 6.62, 37.07], [-7.05, 4.94, 36.68], [-4.34, 0.86, 35.95], [-2.2, 3.52, 35.92], [-10.8, 7.47, 35.19], [-3.9, 5.79, 34.8], [-2.28, 7.69, 34.8], [-10.69, 5.85, 34.73], [-1.01, 5.54, 34.32], [-6.67, 5.55, 33.91], [-5.04, 5.85, 33.49], [-2.29, 3.68, 33.42], [-3.9, 1.78, 33.43], [-5.14, 7.47, 33.03], [-2.19, 7.53, 32.3], [-4.34, 4.87, 32.27], [-1.39, 4.94, 31.54], [-2.62, 2.6, 31.15], [-4.24, 0.7, 31.15], [-1.49, 6.55, 31.08], [-11.16, 6.84, 30.68], [-5.52, 6.86, 30.23], [-7.17, 6.58, 29.85], [-4.28, 4.73, 29.76], [-2.62, 6.63, 29.77], [-7.04, 4.94, 29.42], [-4.24, 0.81, 28.71], [-2.26, 3.55, 28.68], [-10.75, 7.47, 27.88], [-3.72, 5.79, 27.31], [-2.19, 7.75, 27.49], [-10.59, 5.82, 27.48], [-0.89, 5.48, 27.0], [-6.53, 5.84, 26.85], [-4.99, 5.88, 26.13], [-2.39, 3.74, 26.18], [-3.68, 1.67, 26.34], [-4.81, 7.35, 25.38], [-4.68, 4.48, 25.09]], "largest_force_eV_per_A": 0.051}, "notes_on_the_results": {"warnings": ["LaVO₄'s bare levels, and so the dipole, are those of its partly filled plane, and may be far from a real surface's. So may the line-up, where the crystals hardly bond."]}, "run_times": ["structure search with the learned potential PET-MAD and D3 (192 atoms): 615 s on 16 vCPUs (AMD EPYC).", "r²SCAN+rVV10 potentials and edges of a bulk crystal in our DFT code, 2 runs (4 to 24 atoms): 5 to 20 s each on 16 vCPUs (AMD EPYC).", "HSE06 band edges of a bulk crystal in our DFT code (4 atoms): 7 s on 16 vCPUs (AMD EPYC).", "HSE06 band edges of a bulk crystal in our DFT code (24 atoms): 9 s on 60 vCPUs (AMD EPYC).", "r²SCAN+rVV10 relaxation of a slab in our DFT code, 3 runs (72 to 192 atoms): 84 to 633 s each on 16 vCPUs (Intel Xeon).", "r²SCAN+rVV10 single point of a slab in our DFT code, 3 runs (72 to 192 atoms): 46 to 198 s each on 16 vCPUs (Intel Xeon)."]}